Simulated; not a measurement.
{"subject": "Segregation of B to the Σ11 (113)[1-10] symmetric tilt boundary of W (bcc)", "series": ["Guests at the Σ11 (113)[1-10] symmetric tilt boundary of W (bcc), in which the guest changes", "B at the grain boundaries of W (bcc), in which the boundary changes", "B at the Σ11 (113)[1-10] symmetric tilt boundary of bcc metals, in which the host changes"], "method": "Plane-wave PAW r²SCAN, at a cutoff of 330 eV, with no spin–orbit coupling, zero-point energy or entropy. The periodic cell has 168 sites and one guest for every 1.00 nm² of the boundary, 10.0 Å from its images. Its size is fixed, and its second boundary, whose atoms are held, is 13.7 Å away. The learned potential PET-MAD proposed forms at the boundary from 78 starts. r²SCAN relaxed 4 of those forms, mostly the likeliest to be lowest. The perfect crystal, in a cell of 128 sites, was searched likewise. The starts had the guest both on sites and in holes, and an atom that it replaces goes to the perfect crystal. A guest beside a vacancy wasn't tried, and a large one may lie lower there. Relaxations ran to 0.015 eV/Å, looser than the program's default, on 4 k-points with a Gaussian smearing of 0.25 eV. Each energy is a single point on 21 k-points, at a smearing of 0.15 eV, with a search for lower electronic states, extrapolated to no smearing. In those the program solves a few k-points and interpolates to the rest, which isn't its default, and the search's trials take a coarser mesh. The other cells' meshes are about as dense. The other methods are such single points on r²SCAN's lowest structures, scaled to their own volume of W: PBEsol (330 eV, lengths × 0.9952) and RPBE (330 eV, lengths × 1.0091). Neighbours are an element's atoms up to 1.25 times as far as its nearest. A segregation energy is a form's energy less that of the guest's lowest form in the perfect crystal, so a negative one means that the boundary binds it. Whether the guest would dissolve or precipitate isn't tested.", "known_errors": "In our tests on 14 cases in metals, twice the area moved the lowest segregation energy by 0.04 eV on average (6% of the mean size, and at most 0.20 eV), and the change in the work of separation by 0.05 eV on average (5% of the mean size, and at most 0.39 eV). Harder searches on other potentials found a form over 0.05 eV lower, in the bulk or at the boundary, in none of 40 random cases, and on the faces in 1 of 40.", "lab_check": "This sort missed its lab check, of segregation energies in metals. Differences between guests' enthalpies in one metal were off by 0.43 eV, or 139% of their measured size. The median of three of our higher-energy boundaries stood for a polycrystal. Ours is the lowest site's energy at 0 K, while a measurement is made hot, and averages over many sites.", "clean_boundary": {"method": "r²SCAN", "crystal": "bcc", "sigma": 11, "disorientation_deg": 50.48, "energy_J_m2": 2.599, "excess_volume_A": 0.32, "work_of_separation_J_m2": 5.39, "roomiest_hole_radius_A": 2.25, "roomiest_hole_radius_in_the_bulk_A": 1.77, "repeat_in_coincidence_cells": 1, "found_by": "A search of 2,566 trials on interatomic potentials, ranked by the learned PET-MAD, varied the grains' slide, the boundary's number of atoms and its repeat, at the crystal's composition. r²SCAN relaxed the lowest candidates, and this is the lowest of those that ended soundly, or the simplest that ties with it."}, "in_the_perfect_crystal": [{"form": "interstitial", "r²SCAN": {"nearest_site_of_the_clean_cell_A": 1.58, "guest_to_neighbours_A": {"W": [1.97, 1.97, 2.21, 2.21, 2.21, 2.21]}, "guest_Voronoi_volume_A3": 9.6, "largest_move_of_the_host_A": 0.38, "guest_Bader_charge_e": -1.28}}, {"form": "in place of W", "r²SCAN": {"site_without_the_guest": {"neighbours": "14 W at a mean 2.92 Å", "Voronoi_volume_A3": 15.9}, "guest_off_that_site_A": 0.76, "guest_to_neighbours_A": {"W": [2.35, 2.35, 2.36, 2.36, 2.44]}, "guest_Voronoi_volume_A3": 14.9, "largest_move_of_the_host_A": 0.03, "guest_Bader_charge_e": -0.77, "above_the_lowest_eV": 0.6}}], "at_the_boundary": [{"form": "interstitial, on the plane", "such_places_per_nm2": 3.0, "r²SCAN": {"nearest_site_of_the_clean_cell_A": 2.15, "guest_to_neighbours_A": {"W": [2.23, 2.23, 2.25, 2.3, 2.31, 2.33, 2.34]}, "guest_Voronoi_volume_A3": 10.8, "largest_move_of_the_host_A": 0.25, "guest_Bader_charge_e": -1.26, "segregation_energy_eV": -4.48}}, {"form": "interstitial, 1.7 Å from the plane", "such_places_per_nm2": 3.0, "r²SCAN": {"nearest_site_of_the_clean_cell_A": 2.0, "guest_to_neighbours_A": {"W": [2.15, 2.21, 2.22, 2.25, 2.3, 2.31]}, "guest_Voronoi_volume_A3": 11.5, "largest_move_of_the_host_A": 0.15, "guest_Bader_charge_e": -1.15, "segregation_energy_eV": -3.21}}, {"form": "interstitial, 1.6 Å from the plane", "such_places_per_nm2": 3.0, "r²SCAN": {"nearest_site_of_the_clean_cell_A": 1.47, "guest_to_neighbours_A": {"W": [2.15, 2.21, 2.23, 2.25, 2.3, 2.3]}, "guest_Voronoi_volume_A3": 11.5, "largest_move_of_the_host_A": 0.71, "guest_Bader_charge_e": -1.16, "segregation_energy_eV": -3.2}}], "lowest_form": {"segregation_energy_eV": {"r²SCAN": -4.48, "PBEsol": -4.43, "RPBE": -4.12}, "agreement": "The methods agree on the sign. In r²SCAN, PBEsol and RPBE the boundary binds the guest. They span 0.36 eV, or 8% of the largest."}, "cohesion": {"method": "The cell is parted at the weakest cut that was found for the clean boundary (others may be as weak) by 13 Å of vacuum, with a dipole correction, and relaxed. The change in the work of separation is the guest's energy on the faces less that in its lowest form at the boundary (Rice and Wang's measure), so a positive one strengthens it and a negative one embrittles it. This is ideal brittle parting, with no plasticity, and it matters only as far as the guest gathers there. r²SCAN relaxed 2 of the potential's forms on the faces.", "lab_check": "This sort passed its lab check, of the sign of a guest's effect on cohesion in metals. Most of those measurements are loose, and the size of the change is unchecked.", "with_the_guest_in_its_lowest_form_on_or_just_under_either_face": {"form": "in place of W, 0.6 Å beneath the outermost plane of a face, though open to the vacuum", "r²SCAN": {"site_without_the_guest": {"neighbours": "5 W at a mean 2.70 Å"}, "guest_off_that_site_A": 0.74, "guest_to_neighbours_A": {"W": [2.22, 2.29, 2.29, 2.29, 2.36]}, "largest_move_of_the_host_A": 0.07, "guest_Bader_charge_e": -1.04, "change_in_work_function_eV": 0.08, "segregation_energy_eV": -3.88}, "change_in_work_of_separation_eV_per_guest": {"r²SCAN": 0.6, "PBEsol": 0.75, "RPBE": 0.66}, "at_this_coverage": {"r²SCAN": {"J_m2": 0.1, "percent_of_the_clean_work": 1.8}}, "agreement": "The methods agree on the sign. In r²SCAN, PBEsol and RPBE it raises the work of separation of the boundary. They span 0.15 eV, or 20% of the largest."}, "with_the_guest_left_where_that_cut_finds_it": {"form": "added, in the outermost plane of a face", "r²SCAN": {"guest_to_neighbours_A": {"W": [2.24, 2.28, 2.28, 2.3, 2.37]}, "largest_move_of_the_host_A": 0.11, "guest_Bader_charge_e": -0.98, "change_in_work_function_eV": 0.12, "segregation_energy_eV": -3.82}, "change_in_work_of_separation_eV_per_guest": {"r²SCAN": 0.66, "PBEsol": 0.82, "RPBE": 0.74}, "at_this_coverage": {"r²SCAN": {"J_m2": 0.11, "percent_of_the_clean_work": 2.0}}, "agreement": "The methods agree on the sign. In r²SCAN, PBEsol and RPBE it raises the work of this parting, which isn't the easiest. They span 0.16 eV, or 20% of the largest."}}, "structure": {"about": "The lowest form at the boundary, relaxed in r²SCAN, in Å, from the guest outwards. The boundary is normal to z.", "cell": [[6.722, 7.432, 0.0], [-6.722, 7.432, 0.0], [0.0, 0.0, 27.399]], "atoms": "B 0.00 0.00 0.00; W 2.22 0.12 0.03; W -2.22 0.12 0.03; W 0.00 2.25 -0.01; W 0.00 -1.77 -1.48; W 0.00 -1.77 1.48; W 0.00 0.85 2.17; W 0.00 0.87 -2.17; W -2.28 -2.58 0.00; W 2.28 -2.58 0.00; W 2.24 -1.11 -2.92; W -2.24 -1.11 -2.93; W 2.24 -1.13 2.93; W -2.24 -1.13 2.93; W -2.24 2.91 1.31; W 2.24 2.91 1.31; W 2.24 2.93 -1.32; W -2.24 2.93 -1.32; W 2.24 1.54 3.54; W -2.24 1.54 3.54; W 0.00 -0.48 4.45; W 0.00 3.65 2.60; W 0.00 -0.45 -4.46; W 2.24 1.57 -3.55; W -2.24 1.57 -3.55; W 0.00 3.67 -2.61; W 0.00 -4.53 1.29; W 0.00 -4.55 -1.32; W -4.46 2.14 -0.01; W 4.47 2.14 -0.01; W 0.00 4.97 0.02; W -4.48 -1.76 -1.48; W 4.48 -1.76 -1.48; W -4.48 0.82 2.17; W 4.48 0.82 2.17; W -4.47 -1.79 1.50; W 4.48 -1.79 1.50; W 4.48 0.84 -2.19; W -4.48 0.84 -2.19; W 0.00 -3.11 -4.00; W 0.00 -3.14 4.00; W 2.24 -3.78 -2.60; W -2.23 -3.78 -2.60; W 2.23 -3.81 2.59; W -2.23 -3.81 2.59; W 0.00 2.24 4.96; W 0.00 2.28 -4.96; W -2.24 4.30 4.00; W 2.24 4.30 4.00; W 2.24 0.19 5.89; W -2.24 0.19 5.89; W 2.24 0.23 -5.89; W -2.24 4.34 -4.00; W -2.24 0.23 -5.89; W 2.24 4.34 -4.00; W 4.48 -0.48 4.45; W -4.48 -0.48 4.45; W 4.48 -0.44 -4.46; W -4.48 -0.44 -4.46; W -2.24 -2.45 -5.42; W 2.24 -2.45 -5.42; W -2.24 -2.49 5.41; W 2.24 -2.49 5.41; W 0.00 -5.85 -3.56; W 0.00 -5.89 3.53; W 0.00 6.30 2.94; W 0.00 6.34 -2.92; W -4.48 2.24 4.96; W 4.48 2.24 4.96; W 4.48 2.28 -4.97; W -4.48 2.28 -4.97; W 0.00 -1.79 -6.85; W 0.00 -1.82 6.85; W 0.00 -7.24 0.26; W 0.00 4.95 5.42; W -2.24 2.91 6.36; W 2.24 2.91 6.36; W 0.00 4.98 -5.42; W 2.24 2.94 -6.37; W -2.24 2.94 -6.37; W 0.00 0.87 7.33; W 0.00 0.91 -7.34; W 0.00 -4.49 -6.38; W 0.00 -4.53 6.36; W 4.48 -1.79 -6.85; W -4.48 -1.79 -6.85; W -4.48 -1.82 6.85; W 4.48 -1.83 6.85; W 0.00 3.59 7.81; W 0.00 3.63 -7.82; W 4.48 0.87 7.33; W -4.48 0.87 7.33; W 4.48 0.91 -7.34; W -4.48 0.91 -7.34; W 2.24 -1.13 -8.29; W -2.24 -1.13 -8.29; W -2.24 -1.17 8.29; W 2.24 -1.17 8.29; W 2.24 -3.80 -7.82; W -2.24 -3.80 -7.82; W -2.24 -3.84 7.81; W 2.24 -3.84 7.81; W 2.24 1.53 8.74; W -2.24 1.53 8.74; W 2.24 1.58 -8.75; W -2.24 1.58 -8.75; W 0.00 -7.20 -5.90; W 0.00 -7.24 5.89; W 0.00 -0.47 -9.70; W 0.00 -0.53 9.71; W 0.00 -3.13 -9.26; W 0.00 -3.18 9.24; W 0.00 2.24 10.15; W 0.00 6.27 8.29; W 0.00 6.31 -8.29; W -2.24 4.26 9.24; W 2.24 4.26 9.24; W 0.00 2.28 -10.17; W 2.24 4.30 -9.26; W -2.24 4.30 -9.26; W 0.00 -5.85 -8.75; W 0.00 -5.90 8.74; W 4.48 -0.47 -9.70; W -4.48 -0.47 -9.70; W 4.48 -0.53 9.71; W -4.48 -0.52 9.71; W -2.24 -2.47 -10.76; W 2.24 -2.47 -10.76; W 2.24 -2.52 10.79; W -2.24 -2.52 10.79; W 4.48 2.24 10.15; W -4.48 2.24 10.15; W 2.24 0.15 11.11; W -2.24 0.15 11.11; W 2.24 0.20 -11.11; W -2.24 0.20 -11.11; W 4.48 2.28 -10.17; W -4.48 2.28 -10.17; W 0.00 4.96 -10.76; W 0.00 4.92 10.79; W 2.24 2.97 11.52; W -2.24 2.97 11.52; W 2.24 3.00 -11.56; W -2.24 3.00 -11.56; W 0.00 -1.82 -12.19; W 0.00 -4.46 11.52; W 0.00 -1.86 12.23; W 0.00 -4.43 -11.56; W 0.00 0.89 12.38; W 0.00 0.91 -12.41; W 4.48 -1.81 -12.19; W -4.48 -1.81 -12.19; W 4.48 -1.86 12.23; W -4.48 -1.86 12.23; W 4.48 0.89 12.38; W -4.48 0.89 12.38; W 4.48 0.91 -12.41; W -4.48 0.91 -12.41; W 0.00 -7.23 -11.11; W 0.00 -7.28 11.11; W -2.24 -1.12 -13.67; W 2.24 -1.12 -13.67; W 0.00 3.63 -13.43; W -2.24 1.65 13.68; W 2.24 1.65 13.68; W 2.24 -3.80 -13.43; W -2.24 -3.80 -13.43; W 0.00 -5.78 13.68; W 0.00 6.31 -13.67"}, "run_times": ["relaxations with the learned potential PET-MAD, which propose the guest's sites, 4 runs (128 to 168 atoms): 77 to 303 s each on 16 vCPUs (AMD EPYC).", "r²SCAN relaxation, 15 runs (128 to 169 atoms): 105 to 1,383 s each on 8 vCPUs (AMD EPYC, AMD EPYC 9755, Intel Xeon).", "r²SCAN single point, with a search for lower electronic states, in the DFT code, 3 runs (128 to 129 atoms): 31 to 38 s each on one H200.", "PBEsol stresses of the perfect crystal, for its lattice, in the DFT code (1 atoms): 4 s on 16 vCPUs (AMD EPYC).", "PBEsol single point, with a search for lower electronic states, in the DFT code, 2 runs (128 to 129 atoms): 14 to 17 s each on one H200.", "RPBE stresses of the perfect crystal, for its lattice, in the DFT code (1 atoms): 5 s on 16 vCPUs (AMD EPYC).", "RPBE single point, with a search for lower electronic states, in the DFT code, 2 runs (128 to 129 atoms): 12 to 17 s each on one H200.", "r²SCAN single point, with a search for lower electronic states, in the DFT code, 5 runs (168 to 169 atoms): 1,427 to 2,215 s each on 16 vCPUs (AMD EPYC 9755, Intel Xeon).", "PBEsol single point, with a search for lower electronic states, in the DFT code, 2 runs (168 to 169 atoms): 557 to 901 s each on 16 vCPUs (AMD EPYC, Intel Xeon).", "RPBE single point, with a search for lower electronic states, in the DFT code, 2 runs (168 to 169 atoms): 672 to 902 s each on 16 vCPUs (Intel Xeon).", "r²SCAN single point, with a search for lower electronic states, in the DFT code, 2 runs (168 to 169 atoms): 67 to 75 s each on one H100.", "PBEsol single point, with a search for lower electronic states, in the DFT code, 3 runs (168 to 169 atoms): 31 to 34 s each on one H100.", "RPBE single point, with a search for lower electronic states, in the DFT code, 3 runs (168 to 169 atoms): 35 to 42 s each on one H100."]}